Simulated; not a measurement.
{"formula": "CsTcF6", "space_group": "R-3m", "property": "magnetic ordering temperature, exchange couplings and magnons", "method": {"name": "r²SCAN fit to collinear orders' energies, with a classical Monte Carlo", "program": "The DFT code and UppASD 6.0.2", "known_error": "On insulators in our tests, it came within a quarter of the measured ordering temperature for 8 of 17, and was mostly too high."}, "notes": ["These values belong to the calculated collinear order, which may well not be the real one, and another order would have others.", "The couplings are from the energies of collinear orders, with the relaxed crystal held. 14 runs were made, in cells of up to 32 atoms. The k-meshes have 32 to 64 points. The order's distortion, which is averaged out of the structure, is left out of these runs too. It lowers the calculated order, so the model can understate that order's stability and its ordering temperature.", "The Curie–Weiss temperature is much rougher than an ordering temperature, and can have the wrong sign where couplings compete.", "With the same couplings, quantum spins S would have mean-field and Curie–Weiss temperatures (S + 1)/S times as large as these classical ones.", "The remaining notes are on the crystal's structure and ground state.", "r²SCAN can choose the wrong magnetic order, or give one to a crystal that really has none."], "caution": "Some of these results are doubtful; see the notes after them.", "values": {"curie_temperature_K": null}, "structure": {"cell": {"a": 8.014, "c": 7.992}, "sites": [["Cs", "3a", 0, 0, 0], ["Tc", "3b", 0, 0, 0.5], ["F", "18h", 0.11, 0.89, 0.6366]], "relaxed_in": "r²SCAN", "starting_structure": "a guess, made by putting other elements into another crystal's structure, and relaxing or resizing it with learned potentials"}, "ground_state": {"method": "r²SCAN", "program": "dft", "energy_above_hull_meV_per_atom": 0, "magnetic_order": "ferromagnetic", "kind_of_order_is_decided_in_this_method": false}, "notes_on_the_results": {"notes": ["Those differ slightly, which adds to the error of any difference between the runs, and can by itself fail a check.", "The fit is too poor for any of the figures below to be given as a value. Such a misfit comes from couplings of more than two spins, from orbitals that are filled differently in different orders, or from longer couplings than could be fitted.", "They are fitted to E = −Σ J e·e over pairs of unit vectors, so a positive J favours parallel spins. There are 4 couplings, out to 8.0 Å, which take in those of longer bonds. Of the couplings, 1 is too small to tell from none, and taken as none. The fit misses the energies by 3.6 meV per spin, where those energies span 37 meV per spin. The spins are Tc 2.0 μB, by the orders' net moments.", "The chief couplings in meV, each with the first atom's number of such neighbours: Tc–Tc +2.66 (6 at 5.34 Å), +5.91 (2 at 7.99 Å), −4.45 (6 at 8.01 Å).", "All of one atom's couplings add up to: Tc +1.02 meV.", "Cooled in UppASD, the model ends in a spiral with a period of about 15 Å, 13 meV per spin below this order. That gain is 96.2% of the cooled state's energy. In that state the Tc–Tc pairs at 5.34 Å that are parallel in this order have a mean cosine of +0.24, and the Tc–Tc pairs at 8.01 Å that are parallel in this order have a mean cosine of −0.41.", "In a classical Monte Carlo (UppASD) the cooled state orders at 57 K, against 101 K in mean field. That state isn't the collinear order that was calculated. The Curie–Weiss temperature is +4.0 K for these classical spins.", "The remaining notes are on the crystal's structure and ground state.", "The magnetic order is undecided, since the lowest states are too close to rank with confidence.", "A distortion to a lower symmetry shifts atoms by up to 0.03 Å, which is averaged out in the structure that is given.", "Without a U, the gap in r²SCAN of a compound with moments on an open d shell can be several times too narrow."]}, "run_times": {"this_property": ["r²SCAN single point, 10 runs (spin-polarised): from 6 s (16 atoms, 60 k-points) to 34 s (32 atoms, 36 k-points) on 16 vCPUs, summing to 2.8 min.", "r²SCAN single point, 2 runs (16 atoms, 4×4×4 k-mesh, spin-polarised): 36 to 40 s each on 4 vCPUs (Intel Xeon).", "r²SCAN single point, 2 runs (32 atoms, 32 k-points, spin-polarised): 25 to 45 s each on 16 vCPUs (Intel Xeon).", "UppASD, classical Heisenberg Monte Carlo temperature scan with the model's ground state (1 spin and 7 couplings per cell, supercells of some thousands of spins): 65 s on 16 vCPUs (AMD EPYC).", "Together these used 85 vCPU-minutes."]}}